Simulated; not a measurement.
{"film": "amorphous In–Zn oxide (In:Zn = 1:5)", "defect": "an added H₂ molecule", "series": "H₂ molecules in amorphous In–Zn oxide (In:Zn = 1:5), from site to site", "method": "Plane-wave PAW DFT in our DFT code, at the one k-point (¼, ¼, ¼) and at the film's own fixed lattice. r²SCAN found the structures, with the middle of a smooth cutoff at 330 eV in the searches and then at 540 eV. HSE06, DD-PBE0 and HISS are single points at those structures, at 510 eV. DD-PBE0 has 1/ε∞ = 0.253 of exact exchange, by the film's calculated ε∞, and HISS is a double range-separated hybrid. An even number of electrons was relaxed without spin, and then tested for a lower magnetic state in r²SCAN, but in the hybrids only at saddles with a narrow gap. \"HSE06, relaxed\" is no single point, but has each structure converged again in HSE06. At each charge DFT relaxed starting structures about the site, and for a full shell that stayed there a learned potential proposed more. The lowest form at the site was taken, which needn't be the lowest in the cell. Where hops were searched, it then settled, step by step, into any lower minimum that it reaches with its electrons kept, either over less than 0.2 eV or, if that minimum is no hop away, by a way no higher than its lowest hop. Values are for the settled form unless they say otherwise. Only intact H₂ was searched, and a split pair may lie lower. Its turning is treated as a harmonic vibration, which is crude in a wide void. A hop moves an O or H by over 1.5 Å to another site, or changes what an H is bonded to. It keeps any trapped electrons at every minimum and saddle on its way, and in r²SCAN has a barrier back of at least 0.15 eV. Its barrier is r²SCAN's highest saddle over the start, with no zero-point energy or correction for images. Where it has several, those within 0.1 eV of that one were tested too, and some lower ones, as where its prefactor is large. Its rate adds the waiting time over any of them that lengthens the wait by a quarter or more in some method. An untested one may still be the slowest. A rate is along that one way, and counts no time in any minimum but the start. A hop's end may fall further. A single hop may be undone, so these aren't the activation energies of diffusion. Climbing-image nudged elastic bands (NEBs) ran towards the likeliest neighbouring minima. A saddle was sought at each hump, and any that converged was relaxed down both sides, until saddles, or NEBs with no hump, joined the two ends, or a few rounds had run. The lowest hops found are given, with each sort of end in turn. Rates are from harmonic transition-state theory with quantum modes and no thermal expansion, times Skodje and Truhlar's tunnelling factor for a parabolic barrier. A prefactor is one saddle's rate divided by exp(−barrier/kT), so it includes the zero-point energy, which the barrier leaves out. Every method's rate has r²SCAN's prefactor, in which any other mode within 15 cm⁻¹ of zero counts as 15. The modes are the whole cell's, at the lower cutoff. Structures and charges are r²SCAN's. In, Ga and Zn count as bonded to O within 2.65, 2.35 and 2.5 Å, and to H within 2.45, 2.2 and 2.25. A bond to O is broken or made if it passes that by 0.15 Å on both sides. Coordinates are in Å from the O, the vacant site, the H or the middle of two H.", "film's_making": "The film is modelled by 6 cubic, periodic and stoichiometric cells of 150 atoms, with no surface and no hydrogen of their own. A learned potential cooled each from a melt, at 30 K/ps from 1,900 to 700 K, at no pressure. Most compositions were cooled more slowly, but those like this one then tend to crystallise. 2 more of this film's cells were dropped for beginning to crystallise. r²SCAN relaxed the cells to zero pressure, though a cube keeps a shear stress of about 1 GPa, and aged them: it put a vacancy (neutral, and +2) or a proton at each O, or a hydride beside each metal atom, relaxed, undid that and relaxed again, and kept any form that was over 0.04 eV lower with no O–O or metal–metal bond. A wider search can still find lower ones. A sputtered or ALD film isn't made so, and its structure may differ.", "known_errors": "At 34 sites r²SCAN's search was repeated with twice the effort and another seed. Of their 50 lowest barriers, 37 stayed within 0.05 eV. The rest moved by a median of 24%, and three several-fold, mostly as the defect began in another form. At the full cutoff and with opposite finite differences, 12 hops' r²SCAN prefactors moved by 0.08 of a decade (root mean square; 20%), but the harmonic approximation itself wasn't tested. Converged again in cells eight times as large, in r²SCAN at the lower cutoff, 61 barriers moved by 0.10 eV (root mean square; 12% of their mean), and most where the defect rearranges the film widely. Nine more had saddles whose filled level lay over r²SCAN's conduction edge or within 0.3 eV of it, and at least four of those ionised. Even with their electrons kept at the defect, the nine fell by 25% on average (17% in HSE06 at those structures), and two by over 75%. At the same structures, 31 r²SCAN barriers differed in VASP by 0.05 eV (root mean square; 6%). Against the RPA at the same structures, 36 barriers of defects with H were on average 12% lower in r²SCAN, and 7 to 8% in HSE06 and DD-PBE0, while HISS's scattered by 12%. For 24 of bare vacancies, the root mean square difference was 5% in HSE06 and DD-PBE0, 10% in r²SCAN and 14% in HISS.", "lab_check": "We found no measured barrier or rate that is known to be this defect's, so these values are unchecked. Models of films' anneals and transistors' drift that were built on like calculations have missed their tests against measurements.", "cell": {"atoms": "In12 Zn60 O78", "side_Å": 12.31, "film's_density_g/cm³": 5.92}, "site": "cell 1, site 123, an O that was chosen beside its cell's widest void", "charges": [{"charge": "0", "start": {"hydrogen_is": "one H on metal and a hydroxyl", "hydrogen": [{"nearest_O_Å": 0.988, "next_O_Å": 2.84, "between_those_O_Å": 3.01, "nearest_O's_metals": "Zn at 2.01 Å (4 O), Zn at 2.09 Å (4 O), In at 2.24 Å (5 O)", "other_H_Å": 1.502, "Bader_charge_e": 0.57}, {"nearest_O_Å": 2.455, "its_metals": "Zn at 1.62 Å (3 O)", "other_H_Å": 1.502, "Bader_charge_e": -0.45}]}, "search": "66 relaxations at neighbouring places, 40 NEBs and 52 saddles", "hops": [{"hop": "the proton moves to another O", "saddles_on_the_way": 2, "places_move,_whichever_atoms_take_them,_by_Å": {"the hydroxyl's O": 4.33, "the proton": 2.52, "the hydride": 0.32}, "film's_change": {"furthest_move": "O by 0.41 Å", "bonds_made": "1 Zn–O"}, "saddle": {"its_unstable_mode_moves_most": "H", "hydrogen": [{"nearest_O_Å": 2.274, "its_metals": "Zn at 1.77 Å (4 O)", "other_H_Å": 0.893, "Bader_charge_e": -0.33}, {"nearest_O_Å": 1.385, "next_O_Å": 2.97, "between_those_O_Å": 3.77, "nearest_O's_metals": "Zn at 1.92 Å (4 O), Zn at 1.96 Å (4 O), In at 2.13 Å (5 O)", "other_H_Å": 0.893, "Bader_charge_e": 0.33}], "atoms_within_3.5_Å_of_the_moving_H_xyz": "H 0.00 0.00 0.00; H -0.66 -0.50 -0.33; O 1.11 0.73 0.39; Zn -1.72 -1.27 0.85; Zn 2.36 -0.21 -0.79; Zn 0.59 1.12 2.20; O -0.27 -2.65 1.30; O -2.87 0.75 0.60; O -1.00 2.33 1.65; In 1.50 2.63 -0.50; Zn 0.63 -3.04 -0.40; O 2.01 1.39 -2.09; In -2.07 2.50 -0.28; O 2.28 -2.12 -1.10; O -2.29 -0.78 -2.31; O 0.77 -0.40 3.35", "imaginary_wavenumber_cm⁻¹": 518}, "end": {"hydrogen_is": "one H on metal and a hydroxyl", "hydrogen": [{"nearest_O_Å": 2.55, "its_metals": "Zn at 1.61 Å (3 O)", "other_H_Å": 1.575, "Bader_charge_e": -0.44}, {"nearest_O_Å": 0.989, "next_O_Å": 2.67, "between_those_O_Å": 2.88, "nearest_O's_metals": "Zn at 1.99 Å (4 O), Zn at 2.03 Å (4 O), In at 2.24 Å (5 O)", "other_H_Å": 1.575, "Bader_charge_e": 0.57}]}, "end_over_the_start_eV": {"r²SCAN": 0.14, "HSE06": 0.15, "DD-PBE0": 0.16, "HISS": 0.19, "HSE06, relaxed": 0.15}, "barrier_eV": {"r²SCAN": 0.84, "HSE06": 0.96, "DD-PBE0": 0.97, "HISS": 1.13, "HSE06, relaxed": 0.96}, "barrier's_range_across_methods": {"eV": 0.29, "percent_of_their_mean": 30}, "repeats": [{"method": "Exact exchange with RPA correlation in our DFT code, on r²SCAN's orbitals, with a screening cutoff of 200 eV and at the same k-point and structures. The program warns of so coarse a mesh, but in one InGaZnO₄ cell a 2×2×2 one moved a level and two barriers by under 0.01 eV (about 1% of a barrier).", "barrier_eV": 0.89}], "zero-point_change_eV": -0.13, "other_saddles_that_slow_it": [{"over_r²SCAN's_highest_eV": {"r²SCAN": -0.01, "HSE06": -0.02, "DD-PBE0": -0.03, "HISS": -0.06}, "imaginary_wavenumber_cm⁻¹": 527, "zero-point_change_eV": -0.11, "prefactor_THz": {"100 °C": 240.0, "250 °C": 120.0, "400 °C": 80.0}}], "rates": {"100 °C": {"prefactor_THz": 610.0, "log10_of_the_rate_per_second": {"r²SCAN": 3.0, "HSE06": 1.5, "DD-PBE0": 1.3, "HISS": -0.6, "HSE06, relaxed": 1.5}, "range_in_decades": 3.6, "H's_rate_over_D's": 2.2}, "250 °C": {"prefactor_THz": 260.0, "log10_of_the_rate_per_second": {"r²SCAN": 5.9, "HSE06": 4.8, "DD-PBE0": 4.7, "HISS": 3.3, "HSE06, relaxed": 4.8}, "range_in_decades": 2.6, "H's_rate_over_D's": 1.9}, "400 °C": {"prefactor_THz": 170.0, "log10_of_the_rate_per_second": {"r²SCAN": 7.5, "HSE06": 6.7, "DD-PBE0": 6.6, "HISS": 5.5, "HSE06, relaxed": 6.7}, "range_in_decades": 2.0, "H's_rate_over_D's": 1.7}}, "notes": ["Its rates, and H's over D's (in r²SCAN), count the other saddle given too, while the barrier and the prefactor beside them are those of r²SCAN's highest alone. A height over it is from single points at both saddles, as the search left them, with spin tested only at a narrow gap. Relaxed HSE06 takes HSE06's."]}, {"hop": "H moves among the metals", "saddles_on_the_way": 2, "places_move,_whichever_atoms_take_them,_by_Å": {"the hydroxyl's O": 0.08, "the proton": 0.37, "the hydride": 1.7}, "film's_change": {"furthest_move": "O by 1.93 Å", "move_over_0.5_Å": "1 O and 1 In", "bonds_broken": "1 Zn–O", "bonds_made": "1 Zn–O"}, "saddle": {"its_unstable_mode_moves_most": "H", "hydrogen": [{"nearest_O_Å": 1.317, "next_O_Å": 2.61, "between_those_O_Å": 3.17, "nearest_O's_metals": "Zn at 1.96 Å (4 O), Zn at 2.00 Å (4 O), In at 2.18 Å (5 O)", "other_H_Å": 0.921, "Bader_charge_e": 0.36}, {"nearest_O_Å": 2.233, "its_metals": "In at 2.01 Å (5 O)", "other_H_Å": 0.921, "Bader_charge_e": -0.37}], "atoms_within_3.5_Å_of_the_moving_H_xyz": "H 0.00 0.00 0.00; H 0.56 0.64 0.35; O -0.73 -0.88 -0.66; In -0.49 2.13 1.20; Zn 0.72 -1.84 -1.58; O -1.37 0.36 2.19; In -1.63 0.65 -1.93; O -2.13 1.79 -0.26; O 0.35 1.29 -2.49; Zn -2.28 -1.82 0.19; Zn -0.44 -1.49 2.52; O 2.63 0.61 1.98; O 1.08 3.24 0.32; Zn -3.04 0.82 1.36", "imaginary_wavenumber_cm⁻¹": 661}, "end": {"hydrogen_is": "one H on metal and a hydroxyl", "hydrogen": [{"nearest_O_Å": 1.011, "next_O_Å": 2.62, "between_those_O_Å": 3.2, "nearest_O's_metals": "Zn at 2.01 Å (4 O), Zn at 2.07 Å (4 O), In at 2.25 Å (5 O)", "other_H_Å": 1.354, "Bader_charge_e": 0.55}, {"nearest_O_Å": 2.336, "its_metals": "In at 1.84 Å (5 O)", "other_H_Å": 1.354, "Bader_charge_e": -0.44}]}, "end_over_the_start_eV": {"r²SCAN": 0.81, "HSE06": 0.86, "DD-PBE0": 0.86, "HISS": 0.96, "HSE06, relaxed": 0.86}, "barrier_eV": {"r²SCAN": 0.99, "HSE06": 1.13, "DD-PBE0": 1.15, "HISS": 1.31, "HSE06, relaxed": 1.14}, "barrier's_range_across_methods": {"eV": 0.32, "percent_of_their_mean": 28}, "zero-point_change_eV": -0.14, "rates": {"100 °C": {"prefactor_THz": 500.0, "log10_of_the_rate_per_second": {"r²SCAN": 1.3, "HSE06": -0.6, "DD-PBE0": -0.8, "HISS": -3.0, "HSE06, relaxed": -0.6}, "range_in_decades": 4.3, "H's_rate_over_D's": 2.8}, "250 °C": {"prefactor_THz": 180.0, "log10_of_the_rate_per_second": {"r²SCAN": 4.7, "HSE06": 3.3, "DD-PBE0": 3.2, "HISS": 1.6, "HSE06, relaxed": 3.3}, "range_in_decades": 3.1, "H's_rate_over_D's": 2.2}, "400 °C": {"prefactor_THz": 110.0, "log10_of_the_rate_per_second": {"r²SCAN": 6.6, "HSE06": 5.5, "DD-PBE0": 5.5, "HISS": 4.2, "HSE06, relaxed": 5.5}, "range_in_decades": 2.4, "H's_rate_over_D's": 1.9}}}, {"hop": "from one H on metal and a hydroxyl to H₂", "saddles_on_the_way": 2, "H_moves_Å": [5.58, 4.32], "film's_change": {"furthest_move": "O by 1.93 Å", "move_over_0.5_Å": "1 O", "bonds_broken": "1 Zn–O", "bonds_made": "1 Zn–O"}, "saddle": {"its_unstable_mode_moves_most": "H", "hydrogen": [{"nearest_O_Å": 1.958, "its_metals": "Zn at 2.08 Å (4 O)", "other_H_Å": 0.758, "Bader_charge_e": -0.12}, {"nearest_O_Å": 1.683, "its_metals": "Zn at 2.12 Å (4 O)", "other_H_Å": 0.758, "Bader_charge_e": 0.09}], "atoms_within_3.5_Å_of_the_moving_H_xyz": "H 0.00 0.00 0.00; H -0.04 0.73 -0.20; O -1.25 -1.39 0.57; Zn -0.22 -1.72 -1.15; O 0.38 2.35 -0.39; O 1.44 -0.72 -1.89; Zn 1.50 1.24 -1.57; In -0.04 -1.18 2.32; Zn -2.72 -0.02 0.19; O -0.09 0.95 2.55; Zn -0.23 2.49 1.40; O 2.02 -1.31 1.76; In 2.59 -1.88 -0.33; O 0.90 -3.22 -0.39", "imaginary_wavenumber_cm⁻¹": 386}, "end": {"hydrogen_is": "H₂", "hydrogen": [{"nearest_O_Å": 2.15, "other_H_Å": 0.751, "Bader_charge_e": -0.01}, {"nearest_O_Å": 2.35, "other_H_Å": 0.751, "Bader_charge_e": -0.01}]}, "end_over_the_start_eV": {"r²SCAN": 0.94, "HSE06": 1.09, "DD-PBE0": 1.1, "HISS": 1.25, "HSE06, relaxed": 1.09}, "barrier_eV": {"r²SCAN": 1.67, "HSE06": 1.8, "DD-PBE0": 1.81, "HISS": 1.95, "HSE06, relaxed": 1.8}, "barrier's_range_across_methods": {"eV": 0.28, "percent_of_their_mean": 16}, "zero-point_change_eV": -0.09, "rates": {"100 °C": {"prefactor_THz": 140.0, "log10_of_the_rate_per_second": {"r²SCAN": -8.4, "HSE06": -10.1, "DD-PBE0": -10.3, "HISS": -12.2, "HSE06, relaxed": -10.1}, "range_in_decades": 3.8, "H's_rate_over_D's": 1.8}, "250 °C": {"prefactor_THz": 93.0, "log10_of_the_rate_per_second": {"r²SCAN": -2.1, "HSE06": -3.4, "DD-PBE0": -3.5, "HISS": -4.8, "HSE06, relaxed": -3.3}, "range_in_decades": 2.7, "H's_rate_over_D's": 1.5}, "400 °C": {"prefactor_THz": 81.0, "log10_of_the_rate_per_second": {"r²SCAN": 1.4, "HSE06": 0.4, "DD-PBE0": 0.4, "HISS": -0.7, "HSE06, relaxed": 0.4}, "range_in_decades": 2.1, "H's_rate_over_D's": 1.4}}}]}], "note_on_the_runs": "A run of rough relaxations has up to four, with the time of all and the steps of the longest.", "run_times": ["rough r²SCAN relaxations of a search, in our DFT code, 18 runs (152 atoms): 86 to 1,160 s each on 4 vCPUs (AMD EPYC, Intel Xeon).", "rough r²SCAN bands, with their saddles and descents, in our DFT code, 18 runs (152 atoms): 272 to 6,872 s each on 8 vCPUs (AMD EPYC, Intel Xeon).", "rough r²SCAN bands, with their saddles and descents, in our DFT code, 22 runs (152 atoms): 123 to 9,826 s each on 4 vCPUs (AMD EPYC, Intel Xeon).", "r²SCAN saddle search and single point, in our DFT code, 3 runs (152 atoms): 307 to 640 s each on 8 vCPUs (Intel Xeon).", "single points in HSE06, DD-PBE0, HISS, with the search for lower states, in our DFT code, 6 runs (152 atoms): 528 to 1,921 s each on 16 vCPUs (AMD EPYC, Intel Xeon).", "HSE06 saddle search and single point, in our DFT code, 3 runs (152 atoms): 459 to 624 s each on 16 vCPUs (AMD EPYC, Intel Xeon).", "r²SCAN relaxation and single point, in our DFT code, 3 runs (152 atoms): 272 to 485 s each on 8 vCPUs (Intel Xeon).", "HSE06 relaxation and single point, in our DFT code, 3 runs (152 atoms): 324 to 664 s each on 16 vCPUs (AMD EPYC, Intel Xeon).", "the whole cell's rough r²SCAN force constants, by finite differences, in our DFT code, 4 runs (152 atoms): 150 to 210 s each on one H100.", "the whole cell's rough r²SCAN force constants, by finite differences, in our DFT code (152 atoms): 8,030 s on 16 vCPUs (Intel Xeon).", "single point with r²SCAN, then the RPA, in our DFT code, 2 runs (152 atoms): 71 to 72 s each on one H100.", "single points in r²SCAN, HSE06, DD-PBE0, HISS, with the search for lower states, in our DFT code, 3 runs (152 atoms): 37 to 42 s each on one H100."]}